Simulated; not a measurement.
{"material": "P6₃/mmc Mo₂GaC(0001) on P2₁ HfZrO₄(001) [ferroelectric hafnia (100)]", "family": "metals on semiconductors and insulators", "design": {"substrate": "HfZrO4 P2_1", "film": "Mo2GaC", "fit": 1}, "method": "One abrupt interface between two stoichiometric slabs in vacuum, at 0 K, with the film strained to the substrate. Indices are on the axes of each space group's standard setting. Each crystal was relaxed beforehand in r²SCAN+rVV10 in VASP. The learned potential PET-MAD ranked its faces and endings, and with D3 chose the arrangement, and but for magnetic metals and some other magnets set the film's thinning and inner displacements and each slab's far face, which DFT holds as they are. r²SCAN+rVV10 in our DFT code (PAW, 480 eV, dipole correction) relaxed up to 6 Å on each side of the interface, and the same atoms of each slab alone, for up to three pairs of endings. The values are those of the pair with the highest work of separation less the cost of its two cuts, which is the potential's less what the bare slabs gain in DFT. Band edges are those of the unstrained bulk crystals in HSE06, plus any spin–orbit shift from r²SCAN in VASP, lined up by the atoms' potentials in each slab's middle, and followed to the interface along any field there.", "check_against_measurements": {"summary": "The barriers were compared with published measurements on 249 pairs, whatever face was measured and with a pair's two barriers related by its measured gap, and were 0.45 eV off for electrons and 0.53 for holes (root mean square), with the largest misses on wide gaps. Their differences between two substrates under one metal beat predicting none, though for electrons only narrowly without the gaps of over 5 eV, but those between two metals on one substrate didn't: they were 0.44 eV off against 0.38, though 70% of those measured at 0.2 eV or more had the right sign. The works were compared with those of 62 pairs, mostly from liquid drops on ceramics or glass and then raised by 28% (the median by which the solid metals' calculated surface energies exceed their liquids' measured surface tensions), and were 0.76 J/m² too high on average, most of all on nitrides, SiC and diamond, and their differences were worse than predicting none (1.04 against 0.54 J/m²). The dipole is unchecked. Where two metals' barriers were calculated to differ by 0.65 eV or more, the measured difference was typically a third of that, so a ranking of metals is the calculation's, and may not hold in real contacts. The 25 electron barriers that were calculated at 0.6 eV or less, with 1.5 eV or more for holes, were 0.5 eV too low on average. About a fifth of the library was added after this comparison: most of its magnets, ordered alloys and semimetals, every crystal of over 24 atoms, and those with Pr, Nd or a noble gas. Eleven electron barriers with those metals, seven of them Cr's, were then 0.77 eV off, or 0.43 without Cr on BN, which was 2.2 eV too low. Three more were stopped unfinished.", "properties": {"electron barrier": {"bar": "missed, with an error in a change of substrate of 0.63 eV, against a bar of 0.40 and 1.31 for predicting no change", "least_change_taken_as_resolved": "0.65 eV"}, "hole barrier": {"bar": "missed, with an error in a change of substrate of 0.80 eV, against a bar of 0.40 and 1.71 for predicting no change", "least_change_taken_as_resolved": "0.8 eV"}}, "failed": {"a barrier's change between two metals on one substrate": "an error of 0.44 eV, against a bar of 0.40 and 0.38 for predicting no change", "work of separation": "an error in a change of 1.04 J/m², against a bar of 0.45 and 0.54 for predicting no change"}}, "known_limit": "Against measurements of liquid metals on crystals with a gap, this method's works of separation did worse than predicting no change. They are those of ideal, clean faces, and can be many times the measured ones, above all on diamond, SiC and nitrides.", "warnings": ["Under this face, HfZrO₄'s ordered cell has planes with unlike shares of Hf and Zr, where a random alloy's are alike. So its bare levels and the values belong to this ordering and ending, and needn't be the alloy's.", "HfZrO₄ is a small ordered cell, which stands for a crystal whose mixed atoms are usually disordered. Its gap and band edges may differ from a random one's by a few tenths of an eV.", "Nothing tests how far the two crystals would react in time, or whether this interface could be grown. Other faces, endings or oxygen contents can give very different values."], "caution": "Some of these results are doubtful; see the notes after them.", "substrate": {"formula": "HfZrO4", "space_group": "P2_1", "lattice_lengths_A": [5.039, 5.06, 5.247], "face": "(001)", "cells_in_the_ending": 1, "outer_planes_before_relaxing": "O, O at 0.5 Å, Zr at 1.1 Å, Zr at 1.4 Å (the cut goes through a plane of O₂, and leaves it partly filled, with O)", "on_the_relaxed_bare_face": "each element's outermost atom lies at a depth of 0.0 Å for O, 1.0 Å for Zr and 3.5 Å for Hf", "hse06_gap_eV": 5.72, "r2scan_rvv10_gap_without_spin_orbit_coupling_eV": 4.6, "spin_orbit_coupling_included": true, "bare_ionisation_energy_eV": 8.58, "bare_electron_affinity_eV": 2.86}, "film": {"formula": "Mo2GaC", "space_group": "P6_3/mmc", "lattice_lengths_A": [3.046, 3.046, 13.104], "face": "(0001)", "cells_in_the_ending": 1, "outer_planes_before_relaxing": "Mo, C at 1.2 Å, Mo at 2.3 Å", "on_the_relaxed_bare_face": "each element's outermost atom lies at a depth of 0.0 Å for Mo, 1.2 Å for C and 4.5 Å for Ga", "note": "The lattice lengths are the unstrained crystal's, and the bare levels the strained film's.", "bare_work_function_eV": 4.84}, "fit": "10 cells of Mo₂GaC(0001) on 3 of HfZrO₄(001), with [1-100] along [010], in 76.5 Å² and 224 atoms; the film is strained by −0.7% and −4.1% in the plane and +3.5% along its normal", "values": {"electron_barrier_eV": 1.76, "hole_barrier_eV": 3.96, "work_of_separation_J_per_m2": 2.33, "shortest_distance_across_A": 1.98, "interface_dipole_eV": 0.23}, "standard_errors": {"work_of_separation_J_per_m2": 0.03, "electron_barrier_eV": 0.1, "hole_barrier_eV": 0.1, "interface_dipole_eV": 0.01}, "definitions": {"electron_barrier_eV": "The substrate's conduction edge less the Fermi level.", "hole_barrier_eV": "The Fermi level less the substrate's valence edge.", "work_of_separation_J_per_m2": "The energy to part the interface into two relaxed slabs, with the film still strained.", "shortest_distance_across_A": "The shortest distance between an atom of the substrate and one of the film.", "interface_dipole_eV": "How far joining raises the film's levels against the substrate's, from where a common vacuum level puts them.", "standard_errors": "Rough allowances for tied endings, a field in a slab, charge in r²SCAN's bands or a semimetal's gap on the k-mesh. They aren't statistical, and leave out the method's own error."}, "search": ["the learned potential PET-MAD, with D3's dispersion, relaxed 64 placings of 4 pairs of endings, and has a work of separation of 2.85 J/m² for this one", "HfZrO₄ ends, before relaxing and in one cell of its face, in O, O at 0.5 Å, Zr at 1.1 Å, Zr at 1.4 Å (the cut goes through a plane of O₂, and leaves it partly filled, with O)", "Mo₂GaC ends, before relaxing and in one cell of its face, in Mo, C at 1.2 Å, Mo at 2.3 Å", "HfZrO₄'s indices are on its ordered cell's axes, and its (001) is the (100) face of its parent ferroelectric hafnia"], "other_endings": ["in the same DFT with HfZrO₄ ending in O, O at 0.5 Å, Hf at 1.0 Å, Hf at 1.4 Å (the cut goes through a plane of O₂, and leaves it partly filled, with O), which ranks 0.06 J/m² behind: electron barrier 1.56 eV, hole barrier 4.16 eV, dipole +0.26 eV and work of separation 2.28 J/m², with a bare ionisation energy of 8.74 eV for HfZrO₄ and Mo–O nearest across (its joined cell's furthest atom, of O, moved 0.83 Å)", "another pair of endings ties with the first, in this ranking or in the potential's alone, so its values could have come first"], "bonding": "shortest distance across 1.98 Å (Mo–O, the film's atom first); contacts within 1.17 times their covalent radii and 0.7 Å of both atoms' shortest: Mo–O 13.1 per nm² at 1.98–2.29 Å", "structure": {"cell_A": [[0.0, 5.06, 0.0], [-15.118, 0.0, 0.0], [0.0, 0.0, 48.0]], "symbols": "O O Hf Hf O O O O Zr Zr O O O O Hf Hf O O O O Zr Zr O O O O Hf Hf O O O O Zr Zr O O O O Hf Hf O O O O Zr Zr O O O O Hf Hf O O O O Zr Zr O O O O Hf Hf O O O O Zr Zr O O O O Hf Hf O O O O Zr Zr O O O O Hf Hf O O O O Zr Zr O O O O Hf Hf O O O O Zr Zr O O O O Hf Hf O O O O Zr Zr O O O O Hf Hf O O O O Zr Zr O O O O Hf Hf O O O O Zr Zr O O Ga Mo C Mo Ga Mo C Mo Ga Mo C Mo Ga Mo C Mo Ga Mo C Mo Ga Mo C Mo Ga Mo C Mo Ga Mo C Mo Ga Mo C Mo Ga Mo C Mo Ga Mo C Mo Ga Mo C Mo Ga Mo C Mo Ga Mo C Mo Ga Mo C Mo Ga Mo C Mo Ga Mo C Mo Ga Mo C Mo Ga Mo C Mo Ga Mo C Mo", "substrate_atoms": 144, "positions_from_the_learned_potential_A": [[-5.03, 1.22, 7.23], [-7.59, 3.9, 7.42], [-8.87, 2.5, 8.16], [-6.27, 0.03, 8.34], [-7.37, 1.57, 9.02], [-9.98, 3.77, 9.26], [-9.98, 1.25, 9.81], [-7.3, 4.21, 10.15], [-6.25, 2.51, 10.77], [-8.89, 0.0, 11.06], [-7.91, 1.77, 11.65], [-5.22, 3.79, 12.08], [-5.24, 1.26, 12.39], [-7.91, 4.34, 12.87], [-8.92, 2.52, 13.39], [-6.21, 5.05, 13.72], [-7.22, 1.8, 14.24], [-9.88, 3.78, 14.77], [-9.89, 1.25, 14.94], [-7.18, 4.36, 15.48], [-6.22, 2.51, 16.01], [-8.9, 5.04, 16.34], [-7.94, 1.83, 16.87], [-5.24, 3.78, 17.42], [-5.25, 1.25, 17.59], [-7.91, 4.34, 18.11], [-8.91, 2.52, 18.63], [-6.21, 5.05, 18.97], [-7.22, 1.8, 19.49], [-9.88, 3.78, 20.02], [-9.89, 1.25, 20.19], [-7.18, 4.36, 20.73], [-6.22, 2.51, 21.26], [-8.9, 5.04, 21.59], [-7.94, 1.83, 22.12], [-5.25, 3.8, 22.68], [-5.23, 1.26, 22.92], [-7.9, 4.33, 23.42], [-8.87, 2.52, 23.91], [-6.22, 0.01, 24.26], [-7.23, 1.78, 24.83], [-9.91, 3.69, 25.32], [-10.0, 1.18, 25.6], [-7.22, 4.31, 26.09], [-6.2, 2.58, 26.63], [-8.92, 5.01, 26.87], [-7.86, 1.64, 27.34], [-4.55, 3.43, 28.0], [-15.11, 1.22, 7.23], [-2.55, 3.9, 7.42], [-3.83, 2.5, 8.16], [-1.23, 0.03, 8.34], [-2.33, 1.57, 9.02], [-4.94, 3.77, 9.26], [-4.94, 1.25, 9.81], [-2.26, 4.21, 10.15], [-1.21, 2.51, 10.77], [-3.85, 0.0, 11.06], [-2.87, 1.77, 11.65], [-0.18, 3.79, 12.08], [-0.2, 1.26, 12.39], [-2.87, 4.34, 12.87], [-3.88, 2.52, 13.39], [-1.17, 5.05, 13.72], [-2.18, 1.8, 14.24], [-4.84, 3.78, 14.77], [-4.85, 1.25, 14.94], [-2.15, 4.36, 15.48], [-1.18, 2.51, 16.01], [-3.86, 5.04, 16.34], [-2.9, 1.83, 16.87], [-0.2, 3.78, 17.42], [-0.21, 1.25, 17.59], [-2.87, 4.34, 18.11], [-3.88, 2.52, 18.63], [-1.17, 5.05, 18.97], [-2.18, 1.8, 19.49], [-4.84, 3.78, 20.02], [-4.85, 1.25, 20.19], [-2.14, 4.36, 20.73], [-1.18, 2.51, 21.26], [-3.86, 5.04, 21.59], [-2.9, 1.83, 22.12], [-0.18, 3.8, 22.63], [-0.22, 1.26, 22.82], [-2.86, 4.29, 23.33], [-3.89, 2.56, 23.9], [-1.19, 0.01, 24.15], [-2.28, 1.7, 24.81], [-4.88, 3.82, 25.3], [-4.86, 1.29, 25.63], [-2.24, 4.19, 25.88], [-1.08, 2.63, 26.42], [-3.74, 0.06, 26.83], [-2.2, 1.39, 27.5], [-0.18, 4.09, 27.56], [-10.07, 1.22, 7.23], [-12.63, 3.9, 7.42], [-13.91, 2.5, 8.16], [-11.31, 0.03, 8.34], [-12.41, 1.57, 9.02], [-15.02, 3.77, 9.26], [-15.02, 1.25, 9.81], [-12.34, 4.21, 10.15], [-11.29, 2.51, 10.77], [-13.93, 0.0, 11.06], [-12.95, 1.77, 11.65], [-10.26, 3.79, 12.08], [-10.28, 1.26, 12.39], [-12.95, 4.34, 12.87], [-13.96, 2.52, 13.39], [-11.25, 5.05, 13.72], [-12.26, 1.8, 14.24], [-14.92, 3.78, 14.77], [-14.93, 1.25, 14.94], [-12.22, 4.36, 15.48], [-11.26, 2.51, 16.01], [-13.94, 5.04, 16.34], [-12.98, 1.83, 16.87], [-10.28, 3.78, 17.42], [-10.29, 1.25, 17.59], [-12.95, 4.34, 18.11], [-13.95, 2.52, 18.63], [-11.25, 5.05, 18.97], [-12.26, 1.8, 19.49], [-14.92, 3.78, 20.02], [-14.93, 1.25, 20.19], [-12.22, 4.36, 20.73], [-11.26, 2.51, 21.26], [-13.94, 5.04, 21.59], [-12.98, 1.83, 22.12], [-10.24, 3.77, 22.68], [-10.27, 1.25, 22.91], [-12.88, 4.28, 23.36], [-13.95, 2.52, 23.83], [-11.2, 4.99, 24.22], [-12.38, 1.64, 24.83], [-14.91, 3.84, 25.12], [-15.0, 1.28, 25.38], [-12.2, 4.26, 26.01], [-11.43, 2.42, 26.56], [-13.85, 0.06, 26.66], [-13.36, 1.94, 27.29], [-10.38, 3.49, 28.07], [-9.11, 2.51, 40.77], [-10.62, 1.66, 38.65], [-9.11, 0.84, 37.43], [-9.11, 2.55, 36.19], [-10.63, 1.72, 34.06], [-9.07, 2.56, 31.95], [-9.09, 0.88, 30.7], [-10.54, 1.74, 29.44], [-12.14, 2.51, 40.77], [-13.64, 1.66, 38.65], [-12.14, 0.84, 37.43], [-12.14, 2.55, 36.19], [-13.65, 1.72, 34.06], [-12.15, 2.56, 31.93], [-12.09, 0.89, 30.62], [-13.48, 1.7, 29.34], [-10.62, 5.04, 40.77], [-12.13, 4.19, 38.65], [-10.62, 3.37, 37.43], [-10.62, 0.02, 36.19], [-12.14, 4.25, 34.06], [-10.62, 0.04, 31.95], [-10.63, 3.36, 30.78], [-11.99, 4.22, 29.48], [-0.04, 2.51, 40.77], [-1.55, 1.66, 38.65], [-0.04, 0.84, 37.43], [-0.04, 2.55, 36.19], [-1.55, 1.72, 34.06], [-0.01, 2.54, 31.85], [-0.0, 0.91, 30.54], [-1.69, 1.64, 29.48], [-13.65, 5.04, 40.77], [-0.03, 4.19, 38.65], [-13.65, 3.37, 37.43], [-13.65, 0.02, 36.19], [-0.04, 4.25, 34.06], [-13.64, 0.04, 31.87], [-13.59, 3.4, 30.59], [-0.02, 4.21, 29.5], [-3.06, 2.51, 40.77], [-4.57, 1.66, 38.65], [-3.06, 0.84, 37.43], [-3.07, 2.55, 36.19], [-4.58, 1.72, 34.06], [-3.05, 2.53, 31.95], [-3.14, 0.83, 30.7], [-4.65, 1.67, 29.42], [-1.55, 5.04, 40.77], [-3.06, 4.19, 38.65], [-1.55, 3.37, 37.43], [-1.55, 0.02, 36.19], [-3.07, 4.25, 34.06], [-1.52, 0.02, 31.86], [-1.57, 3.35, 30.64], [-3.2, 4.14, 29.58], [-6.09, 2.51, 40.77], [-7.59, 1.66, 38.65], [-6.09, 0.84, 37.43], [-6.09, 2.55, 36.19], [-7.6, 1.72, 34.06], [-6.12, 2.52, 31.95], [-6.13, 0.85, 30.6], [-7.62, 1.66, 29.35], [-4.58, 5.04, 40.77], [-6.08, 4.19, 38.65], [-4.58, 3.37, 37.43], [-4.58, 0.02, 36.19], [-6.09, 4.25, 34.06], [-4.62, 0.01, 31.95], [-4.64, 3.33, 30.77], [-6.02, 4.16, 29.45], [-7.6, 5.04, 40.77], [-9.11, 4.19, 38.65], [-7.6, 3.37, 37.43], [-7.6, 0.02, 36.19], [-9.11, 4.25, 34.06], [-7.58, 0.01, 31.92], [-7.56, 3.36, 30.63], [-9.13, 4.21, 29.59]], "relaxed_positions_A": [[-5.03, 1.22, 7.23], [-7.59, 3.9, 7.42], [-8.87, 2.5, 8.16], [-6.27, 0.03, 8.34], [-7.37, 1.57, 9.02], [-9.98, 3.77, 9.26], [-9.98, 1.25, 9.81], [-7.3, 4.21, 10.15], [-6.25, 2.51, 10.77], [-8.89, 0.0, 11.06], [-7.91, 1.77, 11.65], [-5.22, 3.79, 12.08], [-5.24, 1.26, 12.39], [-7.91, 4.34, 12.87], [-8.92, 2.52, 13.39], [-6.21, 5.05, 13.72], [-7.22, 1.8, 14.24], [-9.88, 3.78, 14.77], [-9.89, 1.25, 14.94], [-7.18, 4.36, 15.48], [-6.22, 2.51, 16.01], [-8.9, 5.04, 16.34], [-7.94, 1.83, 16.87], [-5.24, 3.78, 17.42], [-5.25, 1.25, 17.59], [-7.91, 4.34, 18.11], [-8.91, 2.52, 18.63], [-6.21, 5.05, 18.97], [-7.22, 1.8, 19.49], [-9.88, 3.78, 20.02], [-9.89, 1.25, 20.19], [-7.18, 4.36, 20.73], [-6.22, 2.51, 21.26], [-8.9, 5.04, 21.59], [-7.94, 1.83, 22.12], [-5.26, 3.81, 22.64], [-5.22, 1.27, 22.91], [-7.92, 4.35, 23.4], [-8.89, 2.53, 23.92], [-6.24, 0.04, 24.26], [-7.25, 1.82, 24.79], [-9.9, 3.74, 25.28], [-9.99, 1.24, 25.56], [-7.21, 4.36, 26.06], [-6.19, 2.66, 26.64], [-8.91, 5.08, 26.84], [-7.85, 1.71, 27.32], [-4.52, 3.54, 27.92], [-15.11, 1.22, 7.23], [-2.55, 3.9, 7.42], [-3.83, 2.5, 8.16], [-1.23, 0.03, 8.34], [-2.33, 1.57, 9.02], [-4.94, 3.77, 9.26], [-4.94, 1.25, 9.81], [-2.26, 4.21, 10.15], [-1.21, 2.51, 10.77], [-3.85, 0.0, 11.06], [-2.87, 1.77, 11.65], [-0.18, 3.79, 12.08], [-0.2, 1.26, 12.39], [-2.87, 4.34, 12.87], [-3.88, 2.52, 13.39], [-1.17, 5.05, 13.72], [-2.18, 1.8, 14.24], [-4.84, 3.78, 14.77], [-4.85, 1.25, 14.94], [-2.15, 4.36, 15.48], [-1.18, 2.51, 16.01], [-3.86, 5.04, 16.34], [-2.9, 1.83, 16.87], [-0.2, 3.78, 17.42], [-0.21, 1.25, 17.59], [-2.87, 4.34, 18.11], [-3.88, 2.52, 18.63], [-1.17, 5.05, 18.97], [-2.18, 1.8, 19.49], [-4.84, 3.78, 20.02], [-4.85, 1.25, 20.19], [-2.14, 4.36, 20.73], [-1.18, 2.51, 21.26], [-3.86, 5.04, 21.59], [-2.9, 1.83, 22.12], [-0.18, 3.78, 22.61], [-0.23, 1.25, 22.82], [-2.84, 4.25, 23.29], [-3.88, 2.56, 23.93], [-1.21, -0.01, 24.19], [-2.44, 1.51, 24.88], [-4.88, 3.87, 25.22], [-4.94, 1.33, 25.63], [-2.23, 4.05, 25.85], [-0.95, 2.69, 26.59], [-3.64, 0.16, 26.7], [-2.18, 1.4, 27.48], [-0.16, 4.31, 27.51], [-10.07, 1.22, 7.23], [-12.63, 3.9, 7.42], [-13.91, 2.5, 8.16], [-11.31, 0.03, 8.34], [-12.41, 1.57, 9.02], [-15.02, 3.77, 9.26], [-15.02, 1.25, 9.81], [-12.34, 4.21, 10.15], [-11.29, 2.51, 10.77], [-13.93, 0.0, 11.06], [-12.95, 1.77, 11.65], [-10.26, 3.79, 12.08], [-10.28, 1.26, 12.39], [-12.95, 4.34, 12.87], [-13.96, 2.52, 13.39], [-11.25, 5.05, 13.72], [-12.26, 1.8, 14.24], [-14.92, 3.78, 14.77], [-14.93, 1.25, 14.94], [-12.22, 4.36, 15.48], [-11.26, 2.51, 16.01], [-13.94, 5.04, 16.34], [-12.98, 1.83, 16.87], [-10.28, 3.78, 17.42], [-10.29, 1.25, 17.59], [-12.95, 4.34, 18.11], [-13.95, 2.52, 18.63], [-11.25, 5.05, 18.97], [-12.26, 1.8, 19.49], [-14.92, 3.78, 20.02], [-14.93, 1.25, 20.19], [-12.22, 4.36, 20.73], [-11.26, 2.51, 21.26], [-13.94, 5.04, 21.59], [-12.98, 1.83, 22.12], [-10.26, 3.79, 22.64], [-10.28, 1.26, 22.88], [-12.89, 4.29, 23.35], [-13.98, 2.52, 23.84], [-11.21, 5.02, 24.22], [-12.41, 1.66, 24.83], [-14.86, 3.87, 25.12], [-15.04, 1.32, 25.36], [-12.14, 4.37, 26.04], [-11.41, 2.5, 26.56], [-13.8, 0.19, 26.61], [-13.43, 2.12, 27.21], [-10.34, 3.59, 28.01], [-9.07, 2.65, 40.71], [-10.57, 1.8, 38.59], [-9.07, 0.97, 37.37], [-9.07, 2.68, 36.14], [-10.58, 1.85, 34.0], [-9.04, 2.66, 31.92], [-9.05, 1.0, 30.67], [-10.51, 1.86, 29.42], [-12.09, 2.65, 40.71], [-13.6, 1.8, 38.59], [-12.09, 0.97, 37.37], [-12.09, 2.68, 36.14], [-13.61, 1.85, 34.0], [-12.12, 2.68, 31.87], [-12.09, 1.02, 30.57], [-13.52, 1.87, 29.33], [-10.58, 5.18, 40.71], [-12.09, 4.33, 38.59], [-10.58, 3.5, 37.37], [-10.58, 0.15, 36.14], [-12.09, 4.38, 34.0], [-10.58, 0.17, 31.89], [-10.59, 3.49, 30.77], [-11.93, 4.34, 29.46], [0.0, 2.65, 40.71], [-1.5, 1.8, 38.59], [0.0, 0.97, 37.37], [0.0, 2.68, 36.14], [-1.51, 1.85, 34.0], [0.02, 2.68, 31.82], [0.02, 1.01, 30.58], [-1.6, 1.8, 29.48], [-13.6, 5.18, 40.71], [0.01, 4.33, 38.59], [-13.6, 3.5, 37.37], [-13.61, 0.15, 36.14], [0.0, 4.38, 34.0], [-13.58, 0.17, 31.81], [-13.58, 3.54, 30.55], [-0.02, 4.37, 29.48], [-3.02, 2.65, 40.71], [-4.53, 1.8, 38.59], [-3.02, 0.97, 37.37], [-3.02, 2.68, 36.14], [-4.54, 1.85, 34.0], [-3.02, 2.65, 31.91], [-3.09, 0.96, 30.66], [-4.57, 1.79, 29.39], [-1.51, 5.18, 40.71], [-3.02, 4.33, 38.59], [-1.51, 3.5, 37.37], [-1.51, 0.15, 36.14], [-3.02, 4.38, 34.0], [-1.51, 0.15, 31.84], [-1.54, 3.49, 30.65], [-3.16, 4.29, 29.51], [-6.05, 2.65, 40.71], [-7.55, 1.8, 38.59], [-6.05, 0.97, 37.37], [-6.05, 2.68, 36.14], [-7.56, 1.85, 34.0], [-6.06, 2.66, 31.87], [-6.07, 0.99, 30.57], [-7.58, 1.82, 29.37], [-4.53, 5.18, 40.71], [-6.04, 4.33, 38.59], [-4.53, 3.5, 37.37], [-4.53, 0.15, 36.14], [-6.05, 4.38, 34.0], [-4.57, 0.15, 31.89], [-4.57, 3.49, 30.71], [-5.97, 4.29, 29.41], [-7.56, 5.18, 40.71], [-9.06, 4.33, 38.59], [-7.56, 3.5, 37.37], [-7.56, 0.15, 36.14], [-9.07, 4.38, 34.0], [-7.53, 0.15, 31.86], [-7.52, 3.5, 30.61], [-9.1, 4.33, 29.56]], "largest_force_eV_per_A": 0.056}, "notes_on_the_results": {"warnings": ["HfZrO₄'s bare levels, and so the dipole, are those of its partly filled plane, and may be far from a real surface's. So may the line-up, where the crystals hardly bond."]}, "run_times": ["structure search with the learned potential PET-MAD and D3 (224 atoms): 593 s on 16 vCPUs (AMD EPYC).", "r²SCAN+rVV10 potentials and edges of a bulk crystal in our DFT code (12 atoms): 9 s on 16 vCPUs (AMD EPYC).", "HSE06 band edges of a bulk crystal in our DFT code (12 atoms): 15 s on 16 vCPUs (Intel Xeon).", "r²SCAN+rVV10 relaxation of a slab in our DFT code, 5 runs (80 to 224 atoms): 57 to 2,214 s each on 16 vCPUs (AMD EPYC, Intel Xeon).", "r²SCAN+rVV10 single point of a slab in our DFT code, 2 runs (224 atoms): 197 to 242 s each on 60 vCPUs (AMD EPYC).", "r²SCAN+rVV10 single point of a slab in our DFT code, 3 runs (80 to 144 atoms): 27 to 212 s each on 16 vCPUs (AMD EPYC, Intel Xeon)."]}